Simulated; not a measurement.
{"reaction": "IrCl(CO)2 + H2O → IrH(OH)Cl(CO)2", "what": "Oxidative addition in the gas: the metal inserts into the O–H bond of H2O.", "about": "One reaction of two uncharged molecules in the gas. The first is a precursor for atomic layer or chemical vapour deposition, a fragment of one or the product of its earlier exchanges, and the other a co-reactant, etchant, by-product or radical that it may meet. Such reactions run where doses overlap, and are only analogues of those on a surface. The reaction was listed by rule, so the same pair may react faster in another way, and its molecules may never have been made. Each is taken as a monomer, though some, such as BH3 and many of Al's, dimerise. Formulas show which atoms are joined, and no multiple bonds.", "method": {"program": "PySCF 2.15.1, in Gaussian basis sets with density fitting. Elements beyond Kr have scalar-relativistic core potentials, and lighter ones no relativity.", "search": "The learned potential OrbMol-v2 searched each molecule's shapes, conformers and spins. It sought the path from random guesses with the bonds half made, and by drawing the free molecules together, and followed each saddle down on both sides. Isomers of one complex are taken to interconvert freely.", "structures": "The lowest few forms of each molecule and the lowest path's saddles were relaxed in ωB97X-D3(BJ), in def2-TZVP with def2-SVP on C and H. So were that path's intermediates, and the reactants' complex and the deepest one where the potential binds them by over 34 kJ/mol, in one whole spin. That functional also gave the harmonic vibrations (by finite differences), the dipoles, the Mayer bond orders and the Hirshfeld charges, whose free atoms are spherical, spin-restricted Hartree–Fock ones.", "energies": "Single points on those structures in def2-TZVPD, with no counterpoise correction. ωB97M-V is the main method, and each molecule has the spin that is lowest in it. Open shells are unrestricted, and so is a singlet saddle, pair's complex or molecule with a partly filled d shell, where ωB97X-D3(BJ) finds that lower. Those states were tested for stability only in that functional, from which the others start. The d⁰ molecules of Cr, Ru and Os were tested too, unless a doubt says otherwise, but are taken as open shells only where all four functionals prefer that by 8 kJ/mol or more, since exact exchange favours it. Other singlet molecules are restricted and untested. r²SCAN has no exact exchange, and usually puts barriers too low. Spin–orbit coupling is left out, but for the levels of free O, OH and halogen atoms, which are from separate first-order PBE0 runs in our DFT code.", "CCSD(T)": "On restricted Hartree–Fock orbitals with a frozen core, in def2-TZVPP, plus MP2's change on going to def2-QZVPP. It isn't extrapolated to a complete basis. Transition metals' outer s and p shells, and the d shells of Ga to Br and In to I, are correlated in these valence bases with no counterpoise correction, which overbinds their saddles and complexes (by up to 26 kJ/mol, or 39%, in a few tests in MP2).", "thermal_terms": "Ideal gases at 1 bar, of rigid rotors with unscaled harmonic vibrations, each in one conformer. The entropy of modes under about 100 cm⁻¹ is damped by Grimme's formula. All the methods share these terms.", "rates": "Transition-state theory from the free reactants over each saddle, with Eckart's tunnelling. That is in series with their meeting, as hard spheres 5 Å across, and with the products' parting, by detailed balance with such a meeting (or for a single product, with its falling apart at kT/h). They're forward rates, in the limit of high pressure, with any complex in a steady state. An error of 10 kJ/mol changes one eightfold at 300 °C. The shared entropies' error can be tenfold too, and isn't in the spread."}, "known_errors": ["Against measurements on small molecules, ωB97M-V missed three of our five marks. Its reaction enthalpies are off by 7 kJ/mol on average (8%) in 27 cases with no transition metal, which passed, and by 20 (24%) in 14 with one, which missed. Its 16 rates of abstraction are off threefold on average, which passed. Its 12 other rates are off twentyfold, and their changes between like cases by 106%, which missed. The worst are its only two of transition metals: Ti(NMe2)4 with NH3 is ten million times too slow, for no known reason, and Fe(CO)4 with H2, which changes spin, 20,000 times too fast. Its 20 activation energies are off by 7 kJ/mol (42%), which missed. In that order CCSD(T), which lacks that Ti case, is off by 6%, 16%, elevenfold, eightfold and 21%. Four more cases have no calculated rate. Nearly all the rates are of silanes and germanes, and none is of Mo, W, Ru, Rh or Ir, nor of an exchange between centres, a silylation, an addition to an oxo or a transfer of O.", "In 47 random cases with a rate, most of them small, a separate search from other random starts gave one over ten times higher in 1 (2%), by 300,000 times, and over ten times lower in 2.", "DFT refines only the potential's lowest saddle for a stage, unless that fails. "], "molecules": {"IrCl(CO)2": {"spin": "singlet", "charges_e": ["Ir +0.11"], "dipole_D": 1.59, "symmetry_number": 2}, "H2O": {"spin": "singlet", "reacting_bonds": ["O–H 0.96 Å, order 1.00"], "dipole_D": 2.05, "symmetry_number": 2}, "IrH(OH)Cl(CO)2": {"spin": "singlet", "reacting_bonds": ["Ir–O 1.94 Å, order 0.90", "Ir–H 1.54 Å, order 0.90"], "charges_e": ["Ir +0.25"], "dipole_D": 3.38, "symmetry_number": 1}}, "the_parted_bond_in_the_product": "O–H 2.93 Å, order 0.04", "reaction_enthalpy_at_298_K_kJ_mol": {"ωB97M-V": -42.8, "PW6B95-D3(BJ)": -29.4, "PBE0-D3(BJ)": -34.8, "r²SCAN-D4": -51.0, "CCSD(T)": -34.0, "range": "21.6 kJ/mol, 56% of their mean size", "signs": "agree"}, "of_which_zero_point_kJ_mol": 5.6, "reaction_entropy_at_298_K_J_mol_K": -151.5, "ωB97M-V_reaction_free_energy_at_1_bar_kJ_mol": {"100 °C": 13.7, "200 °C": 28.7, "300 °C": 43.5, "400 °C": 58.1}, "paths": [{"whole_spin": "singlet", "tries": 256, "path": "The lowest found. A lower one may exist.", "stages": [{"saddle_between": "the reactants' complex and the product, by descents in DFT", "imaginary_mode_cm-1": "1180i", "enthalpy_over_the_free_reactants_at_298_K_kJ_mol": {"ωB97M-V": 32.2, "PW6B95-D3(BJ)": 37.4, "PBE0-D3(BJ)": 31.4, "r²SCAN-D4": 13.2, "CCSD(T)": 35.4, "range": "24.2 kJ/mol, 81% of their mean size", "signs": "agree"}, "of_which_zero_point_kJ_mol": 0.1, "entropy_at_298_K_J_mol_K": -154.5, "parting": ["O–H 1.51 Å, order 0.29"], "forming": ["Ir–O 2.02 Å, order 0.67", "Ir–H 1.60 Å, order 0.71"], "charge_on_the_first_reactants_atoms_e": 0.05, "structure_Å": "Ir 0.00 0.00 0.00; C 0.39 -0.96 1.57; O 0.62 -1.56 2.51; C 1.77 0.62 -0.19; O 2.81 1.07 -0.29; Cl -0.58 0.96 -2.02; O -1.98 -0.23 0.34; H -1.05 0.84 0.87; H -2.41 0.16 -0.43"}], "lowest_complexes_found": [{"what": "the reactants' complex", "enthalpy_over_the_free_reactants_at_298_K_kJ_mol": {"ωB97M-V": -110.8, "PW6B95-D3(BJ)": -101.5, "PBE0-D3(BJ)": -103.4, "r²SCAN-D4": -104.5, "range": "9.3 kJ/mol, 9% of their mean size", "signs": "agree"}, "entropy_at_298_K_J_mol_K": -144.7, "parting": ["O–H 0.98 Å, order 0.92"], "forming": ["Ir–O 2.16 Å, order 0.35", "Ir–H 2.49 Å, order 0.00"], "charge_on_the_first_reactants_atoms_e": -0.21}]}], "rates": {"°C": [100, 200, 300, 400], "log10_rate_constant_cm3_per_molecule_and_s": {"ωB97M-V": [-18.5, -17.5, -16.8, -16.3], "PW6B95-D3(BJ)": [-19.3, -18.1, -17.3, -16.7], "PBE0-D3(BJ)": [-18.4, -17.5, -16.8, -16.2], "r²SCAN-D4": [-15.9, -15.5, -15.1, -14.8], "CCSD(T)": [-19.0, -17.9, -17.1, -16.5], "range": [3.4, 2.6, 2.2, 1.9]}, "ωB97M-V_log10_chance_per_collision": [-9.3, -8.3, -7.7, -7.1], "ωB97M-V_limited_at_300_°C_by": "a saddle", "ωB97M-V_tunnelling_factor_at_the_highest_saddle": [2.6, 1.8, 1.5, 1.3]}, "doubts": ["A single product has to lose its energy in collisions, so at a reactor's low pressure the rate can be far lower, or the product may fall apart in another way."], "run_times": ["search over shapes, conformers and spins, with the learned potential OrbMol-v2, 3 runs (3 to 9 atoms): 13 to 36 s each on 4 vCPUs (AMD EPYC, Intel Xeon).", "ωB97X-D3(BJ) relaxations and vibrations, and single points in four functionals, in PySCF (6 atoms): 1,696 s on 16 vCPUs (AMD EPYC).", "ωB97X-D3(BJ) relaxations and vibrations, and single points in four functionals, in PySCF (3 atoms): 18 s on 4 vCPUs (AMD EPYC).", "ωB97X-D3(BJ) relaxations and vibrations, and single points in four functionals, in PySCF (9 atoms): 486 s on 8 vCPUs (AMD EPYC).", "search for a reaction's path, with the learned potential OrbMol-v2, 3 runs (9 atoms): 164 to 335 s each on 16 vCPUs (AMD EPYC).", "ωB97X-D3(BJ) saddle search and vibrations, and single points in four functionals, in PySCF (9 atoms): 845 s on 8 vCPUs (AMD EPYC).", "ωB97X-D3(BJ) relaxation of a complex, its vibrations, and single points in four functionals, in PySCF (9 atoms): 426 s on 8 vCPUs (AMD EPYC).", "CCSD(T) in a triple-zeta basis, and MP2 in that and a quadruple-zeta one, in PySCF, 2 runs (9 atoms): 1,054 to 1,279 s each on 16 vCPUs (AMD EPYC).", "CCSD(T) in a triple-zeta basis, and MP2 in that and a quadruple-zeta one, in PySCF (6 atoms): 553 s on 8 vCPUs (AMD EPYC).", "CCSD(T) in a triple-zeta basis, and MP2 in that and a quadruple-zeta one, in PySCF (3 atoms): 5 s on 4 vCPUs (AMD EPYC)."]}